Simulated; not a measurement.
{"formula": "Sc2Rh2Zn", "space_group": "C2/c", "property": "plasma frequency and Fermi velocity", "method": {"name": "r²SCAN", "program": "The DFT code and BoltzTraP2 26.3.1", "known_error": "In our tests on 28 metals, its plasma frequencies missed the measured ones by 13% in the median and were mostly too high, most of all in the magnets Fe and FeSn, at 1.7 and 2.6 times the measured."}, "notes": ["BoltzTraP2 interpolated the bands from 2664 irreducible k-points. The sums over the Fermi surface are at 300 K, without spin–orbit coupling. The plasma frequency is Drude's, unscreened. All electrons are taken to have one mean free path λ, which isn't calculated. Correlations that make electrons heavier are left out."], "structure": {"cell": {"a": 9.84, "b": 5.023, "c": 7.427, "beta": 109.29}, "sites": [["Sc", "8f", 0.148, 0.1549, 0.1514], ["Rh", "8f", 0.1301, 0.3487, 0.5097], ["Zn", "4e", 0, 0.6808, 0.25]], "relaxed_in": "r²SCAN", "starting_structure": "a guess, made by putting other elements into a known structure and scaling its cell"}, "values": {"plasma_frequency_eV": 3.09, "rms_fermi_velocity_1e5_m_per_s": 3.36, "resistivity_times_mean_free_path_1e-16_ohm_m2": 18.6, "lowest_plasma_frequency_eV": 2.6, "highest_plasma_frequency_eV": 3.43, "resistivity_times_mean_free_path_along_best_axis_1e-16_ohm_m2": 15.1, "resistivity_times_mean_free_path_along_worst_axis_1e-16_ohm_m2": 24.8}, "ground_state": {"method": "r²SCAN", "program": "dft", "energy_above_hull_meV_per_atom": 137, "magnetic_order": "none"}, "notes_on_the_results": {"notes": ["The plasma frequency is 3.43 eV at 9° from c, 3.20 along b and 2.60 at 9° from the normal to the bc plane, with a root mean square of 3.09. On their own k-mesh, these sums have 0.56 states per eV and atom at the Fermi level.", "The resistivity times λ is 15.1 × 10⁻¹⁶ Ω m² at 9° from c, 18.4 along b and 24.8 at 9° from the normal to the bc plane, with a harmonic mean of 18.6."]}, "run_times": {"this_property": ["r²SCAN single point with band energies, 8 runs (10 atoms, 288 k-points): from 12 s (bands at 140 k-points) to 33 s (bands at 1,332 k-points) on 16 vCPUs (AMD EPYC), summing to 2.9 min.", "BoltzTraP2, band interpolation and Boltzmann transport, 4 runs (10 atoms, 6 bands): from 3 s (140 irreducible k-points) to 29 s (2,664 irreducible k-points) on 4 vCPUs (Intel Xeon), summing to 40 s.", "Together these used 48 vCPU-minutes."]}}